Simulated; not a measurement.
{"formula": "CrAsS", "space_group": "Pca2_1", "property": "orbital make-up of the electronic states", "method": {"name": "r²SCAN, with Löwdin's projections of the states", "program": "our DFT code", "known_error": "In our tests on 61 crystals, our DFT code and VASP agreed within 0.05 eV on a centre and 1 point on a share nine times in ten, but another choice of orbitals often changes a share by 10 to 60% of itself, and typically moves a centre by 0.1 eV, or by 0.3 for an early metal's d and 0.7 for a metal's p."}, "notes": ["Our DFT code projects the states on free atoms' orbitals, made orthogonal by Löwdin's method, and our own script averages over energy, so counts and shares are approximate.", "A shell's centre is the mean energy of the middle 80% of its filled states, over all its element's atoms, and its marks are the means around their 10% and 90% points. Its count includes its share of the bonds, so a formally empty shell has one too.", "Energies are from the valence-band top, and states are counted down to −17 eV. A shell may have gaps between its marks, so its centre is a mean and needn't be a level. Weight in a distant band can pull a mark far out, and the centre too.", "The shares of the highest filled and the lowest empty state are means over any states that are degenerate with them. Those within 0.3 eV can differ, since a flatter band nearby can outweigh that state.", "The rest of the states lies in shells that aren't named, such as most elements' outer s, or in no orbital, as between the atoms. Most metals' empty p shells aren't projected on, so their neighbours' counts and shares take in part of that weight.", "The remaining notes are on the crystal's structure and ground state.", "r²SCAN can choose the wrong magnetic order, or give one to a crystal that really has none."], "caution": "The crystal's structure or ground state is in some doubt; see the notes after the results.", "structure": {"cell": {"a": 5.943, "b": 5.96, "c": 5.939}, "sites": [["Cr", "4a", 0.0067, 0.2388, 0], ["As", "4a", 0.1146, 0.6366, 0.111], ["S", "4a", 0.1088, 0.1387, 0.3884]], "relaxed_in": "r²SCAN", "starting_structure": "a guess, made by putting other elements into a known structure and scaling its cell"}, "values": {"filled_shells": {"Cr 3d": {"electrons_per_atom": 4.8, "centre_eV": -1.84, "lower_mark_eV": -4.8, "upper_mark_eV": -0.8}, "As 4s": {"electrons_per_atom": 1.7, "centre_eV": -10.19, "lower_mark_eV": -13.4, "upper_mark_eV": -6.0}, "As 4p": {"electrons_per_atom": 3.5, "centre_eV": -2.57, "lower_mark_eV": -6.6, "upper_mark_eV": -0.5}, "S 3p": {"electrons_per_atom": 4.6, "centre_eV": -3.74, "lower_mark_eV": -6.2, "upper_mark_eV": -1.2}}, "shares_within_0.3_eV_of_the_valence_band_top_percent": {"As 4p": 54, "Cr 3d": 22, "S 3p": 19, "the rest": 4}, "shares_within_0.3_eV_of_the_conduction_band_bottom_percent": {"Cr 3d": 62, "S 3p": 12, "As 4p": 10, "As 4s": 8, "the rest": 8}, "shares_of_the_highest_filled_state_percent": {"As 4p": 60, "S 3p": 19, "Cr 3d": 17, "the rest": 4}, "shares_of_the_lowest_empty_state_percent": {"Cr 3d": 72, "As 4s": 9, "S 3p": 6, "As 4p": 4, "the rest": 9}, "other_spins_edge_below_the_valence_band_top_eV": 0.1, "other_spins_edge_above_the_conduction_band_bottom_eV": 0.22, "top_and_bottom_have_opposite_spins": true}, "ground_state": {"method": "r²SCAN", "program": "our DFT code", "energy_above_hull_meV_per_atom": 55, "magnetic_order": "ferromagnetic"}, "notes_on_the_results": {"notes": ["The remaining notes are on the crystal's structure and ground state.", "Without a U, the gap in r²SCAN of a compound with moments on an open d shell can be several times too narrow."]}, "run_times": {"this_property": ["Our DFT code, r²SCAN single point with density of states (12 atoms, 5×5×5 k-mesh, 10×10×10 k-mesh for the density of states, spin-polarised): 77 s on 16 vCPUs (AMD EPYC)."]}}